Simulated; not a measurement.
{"formula": "Pt(SeO3)2", "space_group": "Pa-3", "property": "Bader charges", "method": {"name": "r²SCAN, with Bader's analysis of the density", "program": "our DFT code", "known_error": "In our tests on over 100 crystals, our DFT code's and VASP's mean charges of an element differed by 0.01 e in the median, and by about 0.3 e at most, in perchlorates, where our DFT code's match a calculation with all the electrons."}, "notes": ["A Bader charge is not an oxidation state: in a salt it's usually smaller, and in an alloy it also counts how the atoms share the space.", "Our own script averages the atoms' charges, and gives any maximum of the density on a bond between two like atoms of a non-metal or metalloid to those atoms.", "The values leave out spin–orbit coupling.", "The remaining notes are on the crystal's structure and ground state.", "In our tests on compounds of Rh, Ir, Pd, Pt or Au with oxygen or a halogen, the gap in r²SCAN was typically 30 to 50% narrower than HSE06's, which may itself be too wide."], "structure": {"cell": {"a": 7.951}, "sites": [["Pt", "4a", 0, 0, 0], ["Se", "8c", 0.3347, 0.3347, 0.3347], ["O", "24d", 0.0228, 0.5257, 0.7487]], "relaxed_in": "r²SCAN", "starting_structure": "a guess, made by putting other elements into another crystal's structure, and relaxing or resizing it with learned potentials"}, "values": {"mean_charges_e": {"Pt": 1.74, "Se": 2.07, "O": -0.98}, "mean_basin_volumes_Å3": {"Pt": 12.2, "Se": 15.8, "O": 13.6}}, "ground_state": {"method": "r²SCAN", "program": "our DFT code", "energy_above_hull_meV_per_atom": 0, "magnetic_order": "none"}, "run_times": {"this_property": ["Our DFT code, r²SCAN single point with Bader charges (36 atoms, 5×5×5 k-mesh): 12 s on 16 vCPUs (AMD EPYC)."]}}